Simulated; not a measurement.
{"formula": "KSrCuF6", "space_group": "P312", "property": "effective masses", "method": {"name": "r²SCAN without spin–orbit coupling or phonons, as the bare bands' conductivity masses, averaged over each edge's carriers at 300 K", "program": "The DFT code and BoltzTraP2 26.3.1"}, "notes": ["A carrier's mass is the harmonic mean over directions.", "The distance to the next band is the least at one k-point, among the states within 0.1 eV of the edge.", "The moments are held in their order, which a real crystal may have lost at 300 K. Another order, even of nearly the same energy, can halve or double a heavy mass.", "Values are capped at 50 mₑ. A heavier mass is only rough, and the interpolation's noise can make it far too light.", "The remaining notes are on the crystal's structure and ground state.", "r²SCAN can choose the wrong magnetic order, or give one to a crystal that really has none."], "caution": "Some of these results are doubtful; see the notes after them.", "values": {"electron_mass_mₑ": "over 50", "electron_masses_by_direction_mₑ": {"in the ab plane": "over 50", "along c": "over 50"}, "electron_density_of_states_mass_mₑ": 49, "effective_density_of_conduction_states_at_300_K_per_cm3": 8.6e+21, "distance_to_the_next_conduction_band_of_its_spin_eV": 0.0, "hole_mass_mₑ": "over 50", "hole_masses_by_direction_mₑ": {"in the ab plane": "over 50", "along c": "over 50"}, "hole_density_of_states_mass_mₑ": 40, "effective_density_of_valence_states_at_300_K_per_cm3": 6.4e+21, "distance_to_the_next_valence_band_of_its_spin_eV": 0.0}, "structure": {"cell": {"a": 5.779, "c": 4.964}, "sites": [["K", "1a", 0, 0, 0], ["Sr", "1d", "1/3", "2/3", 0.5], ["Cu", "1e", "2/3", "1/3", 0], ["F", "6l", 0.4128, 0.0522, 0.777]], "relaxed_in": "r²SCAN", "starting_structure": "a guess, made by putting other elements into a known structure and scaling its cell"}, "ground_state": {"method": "r²SCAN", "program": "dft", "energy_above_hull_meV_per_atom": 86, "magnetic_order": "antiferromagnetic"}, "notes_on_the_results": {"notes": ["Electrons: 670 mₑ in the ab plane and 5400 along c, with a harmonic mean of 950. Their density-of-states mass, with all bands and valleys, is 49.0 mₑ. At the edge's own wavevector, the next band of its spin lies 0.03 eV higher. Among the states within 0.1 eV of the edge, that vertical distance falls to zero.", "Holes: 320 mₑ in the ab plane and 200 along c, with a harmonic mean of 260. Their density-of-states mass, with all bands and valleys, is 40.3 mₑ. At the edge's own wavevector, the next band of its spin lies 0.04 eV lower. Among the states within 0.1 eV of the edge, that vertical distance falls to zero.", "The gap of these bands, 2.31 eV, is well under HSE06's, 4.28, but HSE06 can overstate the gaps of such compounds, so either may be the nearer.", "The magnetic cell is twice as large as the crystal's primitive cell. That folds the bands, so the next band can be the same one, brought from another wavevector.", "The remaining notes are on the crystal's structure and ground state.", "Without a U, the gap in r²SCAN of a compound with moments on an open d shell can be several times too narrow."], "on_the_method": {"known_error": "We have no test on magnets or on bands as narrow as its electrons' and holes', whose masses depend strongly on the functional, and whose real carriers often hop as small polarons."}}, "run_times": {"this_property": ["r²SCAN single point with band energies, 5 runs (18 atoms, 196 k-points, spin-polarised): from 9 s (bands at 2 k-points) to 3.8 min (bands at 320 k-points) on 16 vCPUs, summing to 5.6 min.", "BoltzTraP2, band interpolation and Boltzmann transport (18 atoms, 24 bands, 32 irreducible k-points): 11 s on 4 vCPUs (AMD EPYC).", "Together these used 91 vCPU-minutes."]}}